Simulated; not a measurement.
{"subject": "Segregation of Ni to the Σ13 (510)[001] symmetric tilt boundary of Cu (fcc)", "series": ["Guests at the Σ13 (510)[001] symmetric tilt boundary of Cu (fcc), in which the guest changes", "Ni at the grain boundaries of Cu (fcc), in which the boundary changes", "Ni at the Σ13 (510)[001] symmetric tilt boundary of fcc metals, in which the host changes"], "method": "Plane-wave PAW r²SCAN, at a cutoff of 480 eV, with no spin–orbit coupling, zero-point energy or entropy. The periodic cell has 204 sites and one guest for every 0.98 nm² of the boundary, 9.1 Å from its images. Its size is fixed, and its second boundary, whose atoms are held, is 12.1 Å away. The learned potential PET-MAD proposed forms at the boundary from 27 starts. r²SCAN relaxed 11 of those forms, mostly the likeliest to be lowest. The perfect crystal, in a cell of 108 sites, was searched likewise. The starts had the guest both on sites and in holes, and an atom that it replaces goes to the perfect crystal. A guest beside a vacancy wasn't tried, and a large one may lie lower there. Relaxations ran to 0.015 eV/Å, looser than the program's default, on 4 k-points with a Gaussian smearing of 0.25 eV. Each energy is a single point on 25 k-points, at a smearing of 0.15 eV, with a search for lower electronic states, extrapolated to no smearing. In those the program solves a few k-points and interpolates to the rest, which isn't its default, and the search's trials take a coarser mesh. The other cells' meshes are about as dense. The other methods are such single points on r²SCAN's lowest structures, scaled to their own volume of Cu: PBEsol (360 eV, lengths × 0.9964) and RPBE (360 eV, lengths × 1.0269). Neighbours are an element's atoms up to 1.25 times as far as its nearest. A segregation energy is a form's energy less that of the guest's lowest form in the perfect crystal, so a negative one means that the boundary binds it. Whether the guest would dissolve or precipitate isn't tested.", "known_errors": "In our tests on 14 cases in metals, twice the area moved the lowest segregation energy by 0.04 eV on average (6% of the mean size, and at most 0.20 eV), and the change in the work of separation by 0.05 eV on average (5% of the mean size, and at most 0.39 eV). Harder searches on other potentials found a form over 0.05 eV lower, in the bulk or at the boundary, in none of 40 random cases, and on the faces in 1 of 40.", "lab_check": "This sort missed its lab check, of segregation energies in metals. Differences between guests' enthalpies in one metal were off by 0.43 eV, or 139% of their measured size. The median of three of our higher-energy boundaries stood for a polycrystal. Ours is the lowest site's energy at 0 K, while a measurement is made hot, and averages over many sites.", "clean_boundary": {"method": "r²SCAN", "crystal": "fcc", "sigma": 13, "disorientation_deg": 22.62, "energy_J_m2": 0.942, "excess_volume_A": 0.22, "work_of_separation_J_m2": 2.78, "roomiest_hole_radius_A": 2.04, "roomiest_hole_radius_in_the_bulk_A": 1.79, "repeat_in_coincidence_cells": 1, "found_by": "A search of 1,031 trials on interatomic potentials, ranked by the learned PET-MAD, varied the grains' slide, the boundary's number of atoms and its repeat, at the crystal's composition. r²SCAN relaxed the lowest candidates, and this is the lowest of those that ended soundly, or the simplest that ties with it. Another form lies within 3% of its energy."}, "in_the_perfect_crystal": [{"form": "in place of Cu", "r²SCAN": {"site_without_the_guest": {"neighbours": "12 Cu at a mean 2.53 Å", "Voronoi_volume_A3": 11.4}, "guest_to_neighbours_A": {"Cu": [2.51, 2.51, 2.52, 2.52, 2.52, 2.52, 2.52, 2.52, 2.52, 2.52, 2.52, 2.52]}, "guest_Voronoi_volume_A3": 11.3, "largest_move_of_the_host_A": 0.01, "guest_Bader_charge_e": -0.08}}], "at_the_boundary": [{"form": "in place of Cu, 3.1 Å from the plane", "such_places_per_nm2": 6.14, "r²SCAN": {"site_without_the_guest": {"neighbours": "12 Cu at a mean 2.53 Å", "Voronoi_volume_A3": 11.4}, "guest_to_neighbours_A": {"Cu": [2.43, 2.43, 2.47, 2.47, 2.48, 2.49, 2.51, 2.56, 2.56, 2.59, 2.59, 2.59]}, "guest_Voronoi_volume_A3": 11.2, "largest_move_of_the_host_A": 0.03, "guest_Bader_charge_e": -0.07, "segregation_energy_eV": 0.01}}, {"form": "in place of Cu, 1.8 Å from the plane", "such_places_per_nm2": 6.14, "r²SCAN": {"site_without_the_guest": {"neighbours": "12 Cu at a mean 2.53 Å", "Voronoi_volume_A3": 11.4}, "guest_to_neighbours_A": {"Cu": [2.37, 2.44, 2.47, 2.47, 2.5, 2.5, 2.5, 2.5, 2.58, 2.6, 2.61, 2.64]}, "guest_Voronoi_volume_A3": 11.2, "largest_move_of_the_host_A": 0.03, "guest_Bader_charge_e": -0.08, "segregation_energy_eV": 0.01}}, {"form": "in place of Cu, 3.5 Å from the plane", "such_places_per_nm2": 6.14, "r²SCAN": {"site_without_the_guest": {"neighbours": "12 Cu at a mean 2.54 Å", "Voronoi_volume_A3": 11.5}, "guest_to_neighbours_A": {"Cu": [2.47, 2.49, 2.49, 2.49, 2.5, 2.5, 2.5, 2.5, 2.55, 2.56, 2.56, 2.62]}, "guest_Voronoi_volume_A3": 11.3, "largest_move_of_the_host_A": 0.04, "guest_Bader_charge_e": -0.07, "segregation_energy_eV": 0.02}}, {"form": "in place of Cu, 1.5 Å from the plane", "such_places_per_nm2": 6.14, "r²SCAN": {"site_without_the_guest": {"neighbours": "11 Cu at a mean 2.50 Å", "Voronoi_volume_A3": 11.7}, "guest_to_neighbours_A": {"Cu": [2.36, 2.36, 2.44, 2.44, 2.46, 2.49, 2.53, 2.54, 2.54, 2.6, 2.6]}, "guest_Voronoi_volume_A3": 11.4, "largest_move_of_the_host_A": 0.06, "guest_Bader_charge_e": -0.06, "segregation_energy_eV": 0.03}}, {"form": "in place of Cu, on the plane", "such_places_per_nm2": 3.07, "r²SCAN": {"site_without_the_guest": {"neighbours": "12 Cu at a mean 2.52 Å", "Voronoi_volume_A3": 11.4}, "guest_to_neighbours_A": {"Cu": [2.45, 2.46, 2.48, 2.48, 2.51, 2.51, 2.51, 2.51, 2.54, 2.54, 2.55, 2.55]}, "guest_Voronoi_volume_A3": 11.2, "largest_move_of_the_host_A": 0.04, "guest_Bader_charge_e": -0.09, "segregation_energy_eV": 0.04}}, {"form": "in place of Cu, on the plane (the tightest site)", "such_places_per_nm2": 3.07, "r²SCAN": {"site_without_the_guest": {"neighbours": "10 Cu at a mean 2.41 Å", "Voronoi_volume_A3": 10.6}, "guest_to_neighbours_A": {"Cu": [2.36, 2.36, 2.36, 2.36, 2.37, 2.38, 2.39, 2.39, 2.49, 2.49]}, "guest_Voronoi_volume_A3": 10.4, "largest_move_of_the_host_A": 0.03, "guest_Bader_charge_e": -0.16, "segregation_energy_eV": 0.04}}, {"form": "in place of Cu, on the plane (the roomiest site)", "such_places_per_nm2": 3.07, "r²SCAN": {"site_without_the_guest": {"neighbours": "14 Cu at a mean 2.79 Å", "Voronoi_volume_A3": 14.6}, "guest_to_neighbours_A": {"Cu": [2.56, 2.56, 2.61, 2.61, 2.63, 2.63, 2.81, 2.86, 2.87, 2.87, 2.93, 2.94, 2.94, 3.02]}, "guest_Voronoi_volume_A3": 14.3, "largest_move_of_the_host_A": 0.03, "guest_Bader_charge_e": 0.05, "segregation_energy_eV": 0.27}}], "lowest_form": {"segregation_energy_eV": {"r²SCAN": 0.01, "PBEsol": 0.01, "RPBE": 0.0}, "agreement": "In r²SCAN, PBEsol and RPBE the value is within 0.05 eV of zero."}, "cohesion": {"method": "The cell is parted at the weakest cut that was found for the clean boundary (others may be as weak) by 13 Å of vacuum, with a dipole correction, and relaxed. The change in the work of separation is the guest's energy on the faces less that in its lowest form at the boundary (Rice and Wang's measure), so a positive one strengthens it and a negative one embrittles it. This is ideal brittle parting, with no plasticity, and it matters only as far as the guest gathers there. r²SCAN relaxed 6 of the potential's forms on the faces.", "lab_check": "This sort passed its lab check, of the sign of a guest's effect on cohesion in metals. Most of those measurements are loose, and the size of the change is unchecked.", "with_the_guest_in_its_lowest_form_on_or_just_under_either_face": {"form": "in place of Cu, 2.7 Å beneath the outermost plane of a face", "r²SCAN": {"site_without_the_guest": {"neighbours": "12 Cu at a mean 2.52 Å", "Voronoi_volume_A3": 11.3}, "guest_to_neighbours_A": {"Cu": [2.46, 2.48, 2.48, 2.49, 2.5, 2.5, 2.52, 2.52, 2.52, 2.54, 2.54, 2.54]}, "guest_Voronoi_volume_A3": 11.1, "largest_move_of_the_host_A": 0.03, "guest_Bader_charge_e": -0.07, "change_in_work_function_eV": 0.01, "segregation_energy_eV": -0.01}, "change_in_work_of_separation_eV_per_guest": {"r²SCAN": -0.01, "PBEsol": -0.01, "RPBE": -0.01}, "at_this_coverage": {"r²SCAN": {"J_m2": 0.0, "percent_of_the_clean_work": -0.1}}, "agreement": "In r²SCAN, PBEsol and RPBE the value is within 0.05 eV of zero."}, "with_the_guest_left_where_that_cut_finds_it": "That cut misses the guest, which stays 2.0 Å under a face."}, "structure": {"about": "The lowest form at the boundary, relaxed in r²SCAN, in Å, from the guest outwards. The boundary is normal to z.", "cell": [[10.727, 0.0, 0.0], [0.0, 9.116, 0.0], [0.0, 0.0, 24.288]], "atoms": "Ni 0.00 0.00 0.00; Cu -1.78 0.30 1.63; Cu 1.78 0.30 1.63; Cu 1.78 -0.37 -1.67; Cu -1.78 -0.37 -1.67; Cu 0.00 -1.49 1.99; Cu 0.00 1.41 -2.05; Cu 0.00 -2.15 -1.30; Cu 1.78 1.81 -0.34; Cu -1.78 1.81 -0.34; Cu 0.00 2.19 1.38; Cu 1.77 -1.84 0.40; Cu -1.78 -1.85 0.40; Cu 0.00 0.61 3.16; Cu 0.00 -0.74 -3.40; Cu -3.58 0.01 0.00; Cu 3.58 0.01 0.00; Cu 0.00 3.55 -0.65; Cu 0.00 -3.59 0.91; Cu 1.78 1.02 -3.78; Cu -1.79 1.02 -3.78; Cu 1.78 -2.47 -3.07; Cu -1.79 -2.47 -3.07; Cu -1.78 2.37 3.15; Cu 1.79 2.37 3.15; Cu 3.56 -1.50 1.99; Cu -3.56 -1.50 1.99; Cu 3.57 1.42 -2.06; Cu -3.58 1.42 -2.06; Cu 3.57 -2.16 -1.29; Cu -3.58 -2.16 -1.29; Cu 1.78 3.18 -2.44; Cu -1.79 3.18 -2.44; Cu 1.78 -3.90 -0.96; Cu -1.78 -3.89 -0.96; Cu -3.57 2.21 1.38; Cu 3.57 2.21 1.38; Cu 1.78 3.93 1.25; Cu -1.78 3.93 1.25; Cu 0.00 -1.50 4.31; Cu 1.78 -3.07 3.16; Cu -1.78 -3.07 3.16; Cu -3.57 0.61 3.15; Cu 3.57 0.61 3.15; Cu 3.57 -0.74 -3.40; Cu -3.58 -0.74 -3.39; Cu -1.79 0.30 4.67; Cu 1.79 0.30 4.67; Cu 0.00 2.81 -4.16; Cu 0.00 -4.20 -2.77; Cu 3.57 3.55 -0.65; Cu -3.57 3.55 -0.65; Cu -3.56 -3.59 0.91; Cu 3.56 -3.59 0.91; Cu 0.00 4.20 3.15; Cu 0.00 2.21 4.92; Cu -0.01 0.62 -5.50; Cu 1.78 -1.11 -5.18; Cu -1.79 -1.11 -5.18; Cu -0.01 -2.78 -4.88; Cu -5.36 0.30 1.64; Cu 5.36 -0.37 -1.67; Cu -5.36 1.82 -0.33; Cu 5.36 -1.87 0.42; Cu -3.58 -1.50 4.30; Cu 3.58 -1.50 4.30; Cu 3.57 2.81 -4.16; Cu -3.58 2.81 -4.16; Cu 3.57 -4.20 -2.77; Cu -3.58 -4.20 -2.77; Cu 0.00 0.00 6.30; Cu -3.57 4.21 3.15; Cu 3.57 4.20 3.15; Cu -1.79 -1.86 5.90; Cu 1.79 -1.86 5.90; Cu -3.57 2.21 4.92; Cu 3.58 2.21 4.92; Cu 0.00 -3.59 5.39; Cu 1.78 2.43 -5.84; Cu -1.79 2.43 -5.84; Cu 3.57 0.62 -5.50; Cu -3.58 0.62 -5.50; Cu 5.36 1.02 -3.77; Cu 1.78 -4.51 -4.54; Cu -1.79 -4.51 -4.54; Cu -1.79 3.94 5.05; Cu 1.79 3.94 5.05; Cu 5.36 -2.47 -3.06; Cu 3.57 -2.78 -4.88; Cu -5.36 2.37 3.15; Cu -3.58 -2.78 -4.88; Cu 5.36 3.18 -2.44; Cu 5.36 -3.90 -0.96; Cu -5.36 3.94 1.25; Cu -5.36 -3.07 3.12; Cu -1.79 1.82 6.64; Cu 1.79 1.82 6.64; Cu -5.36 0.30 4.67; Cu -0.01 -1.50 -7.09; Cu -3.58 0.00 6.31; Cu 3.58 0.00 6.31; Cu -3.57 -3.59 5.40; Cu 3.58 -3.59 5.40; Cu 1.78 0.23 -7.22; Cu -1.80 0.23 -7.22; Cu 5.36 -1.11 -5.18; Cu -0.01 4.30 -6.24; Cu 1.78 -3.09 -6.75; Cu -1.79 -3.09 -6.74; Cu -0.01 2.14 -7.47; Cu 0.00 3.55 6.96; Cu 0.00 -2.16 7.60; Cu 3.57 -1.50 -7.09; Cu -3.58 -1.50 -7.09; Cu -1.79 -0.37 7.98; Cu 1.79 -0.37 7.98; Cu -5.36 -1.86 5.90; Cu 5.36 2.43 -5.84; Cu 5.36 -4.51 -4.54; Cu -5.36 3.94 5.05; Cu 3.57 4.30 -6.24; Cu -3.58 4.30 -6.24; Cu -1.79 -3.90 7.26; Cu 1.79 -3.90 7.26; Cu 0.00 1.42 8.36; Cu 3.57 2.14 -7.47; Cu -3.58 2.14 -7.47; Cu 3.58 3.55 6.96; Cu -3.58 3.55 6.96; Cu -3.58 -2.16 7.60; Cu 3.58 -2.16 7.60; Cu -5.36 1.82 6.64; Cu 1.78 3.94 -7.83; Cu -1.80 3.94 -7.83; Cu -0.01 0.07 -8.99; Cu 5.36 0.23 -7.22; Cu 5.36 -3.09 -6.74; Cu 3.57 1.42 8.37; Cu -3.58 1.42 8.37; Cu 1.78 -1.77 -8.99; Cu -1.80 -1.77 -8.99; Cu 1.78 1.83 -8.99; Cu -1.80 1.83 -8.99; Cu 1.79 3.17 8.74; Cu -1.79 3.17 8.74; Cu -5.36 -0.37 7.98; Cu 3.57 0.07 -8.99; Cu -3.58 0.07 -8.99; Cu -0.01 -3.61 -8.99; Cu 0.00 -0.74 9.70; Cu -5.36 -3.90 7.26; Cu 1.78 -2.47 9.37; Cu -1.79 -2.47 9.37; Cu 0.00 -4.20 9.08; Cu 5.36 3.94 -7.83; Cu 1.78 1.02 10.08; Cu -1.79 1.02 10.08; Cu 3.57 -3.61 -8.99; Cu -3.58 -3.61 -8.99; Cu 3.57 -0.74 9.70; Cu -3.58 -0.74 9.70; Cu 5.36 -1.77 -8.99; Cu 3.57 -4.20 9.08; Cu 5.36 1.83 -8.99; Cu -3.58 -4.20 9.08; Cu -0.01 2.14 -10.51; Cu 5.36 3.17 8.74; Cu -0.01 2.81 10.47; Cu 1.78 0.23 -10.76; Cu -1.80 0.23 -10.76; Cu -0.01 -1.50 -10.89; Cu 1.78 3.94 -10.15; Cu -1.80 3.94 -10.15; Cu 5.36 -2.47 9.37; Cu 3.57 2.14 -10.51; Cu -3.58 2.14 -10.51; Cu 3.57 2.81 10.47; Cu -3.58 2.81 10.47; Cu 5.36 1.02 10.08; Cu -0.01 -2.78 11.18; Cu 3.57 -1.50 -10.89; Cu -3.58 -1.50 -10.89; Cu 1.78 -1.11 11.49; Cu -1.79 -1.11 11.49; Cu 1.78 -3.09 -11.24; Cu -1.80 -3.09 -11.24; Cu -0.01 0.62 11.81; Cu 1.78 -4.51 10.85; Cu -1.79 -4.51 10.85; Cu 5.36 0.23 -10.76; Cu 3.57 -2.78 11.18; Cu -3.58 -2.78 11.18; Cu 5.36 3.94 -10.15; Cu 3.57 0.62 11.81; Cu -3.58 0.62 11.81; Cu -0.01 4.30 -11.74; Cu 1.78 2.43 12.14; Cu -1.79 2.43 12.14; Cu 5.36 -1.11 11.49; Cu 5.36 -3.09 -11.24; Cu 5.36 -4.51 10.85; Cu 3.57 4.30 -11.74; Cu -3.58 4.30 -11.74; Cu 5.36 2.43 12.14"}, "run_times": ["relaxations with the learned potential PET-MAD, which propose the guest's sites, 3 runs (108 to 204 atoms): 90 to 196 s each on 16 vCPUs (AMD EPYC, Intel Xeon).", "r²SCAN relaxation, 4 runs (108 to 109 atoms): 104 to 298 s each on 8 vCPUs (AMD EPYC).", "r²SCAN single point, with a search for lower electronic states, in the DFT code, 4 runs (108 to 204 atoms): 27 to 80 s each on one H200.", "PBEsol stresses of the perfect crystal, for its lattice, in the DFT code (1 atoms): 4 s on 16 vCPUs (AMD EPYC).", "PBEsol single point, with a search for lower electronic states, in the DFT code, 2 runs (108 atoms): 322 to 393 s each on 8 vCPUs (AMD EPYC).", "RPBE stresses of the perfect crystal, for its lattice, in the DFT code (1 atoms): 5 s on 16 vCPUs (AMD EPYC).", "RPBE single point, with a search for lower electronic states, in the DFT code, 2 runs (108 atoms): 355 to 446 s each on 8 vCPUs (AMD EPYC).", "r²SCAN relaxation, 8 runs (204 to 205 atoms): 215 to 2,054 s each on 16 vCPUs (AMD EPYC, Intel Xeon).", "r²SCAN relaxation, in which at least one calculation stopped for want of memory, 6 runs: 490 to 970 s each on 16 vCPUs (AMD EPYC, AMD EPYC 9755, Intel Xeon).", "r²SCAN relaxation, 6 runs (204 atoms): 278 to 532 s each on 32 vCPUs (AMD EPYC, Intel Xeon).", "r²SCAN single point, with a search for lower electronic states, in the DFT code, 7 runs (204 atoms): 730 to 1,640 s each on 32 vCPUs (AMD EPYC, Intel Xeon).", "PBEsol single point, with a search for lower electronic states, in the DFT code, 3 runs (204 atoms): 42 to 47 s each on one H100.", "PBEsol single point, with a search for lower electronic states, in the DFT code, 2 runs (204 atoms): 29 to 37 s each on one H200.", "RPBE single point, with a search for lower electronic states, in the DFT code, 3 runs (204 atoms): 43 to 56 s each on one H100.", "RPBE single point, with a search for lower electronic states, in the DFT code, 2 runs (204 atoms): 28 to 38 s each on one H200.", "r²SCAN relaxation (204 atoms): 19 s on one H200.", "r²SCAN relaxation, 7 runs (204 atoms): 16 to 34 s each on one H100.", "r²SCAN single point, with a search for lower electronic states, in the DFT code, 2 runs (204 atoms): 73 to 75 s each on one H100."]}